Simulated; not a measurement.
{"title": "Diffusion of Ir through WSi₂, as an interstitial", "series": ["Guests in WSi₂, between the sites", "Ir in silicides, between the sites"], "method": "Plane-wave PAW DFT in our DFT code, in a neutral periodic cell of the ideal crystal, of fixed size, at 0 K, with no zero-point energy or spin–orbit coupling. The learned potentials PET-MAD-S 1.6 and PET-OMat-S 1.0 proposed starting structures, and give none of the values. r²SCAN relaxed them with quicker settings: a 2×2×2 k-mesh, a smearing of 0.2 eV, coarser grids, larger cores for a host's late metals, and plane waves that fade out around 390 eV. r²SCAN's energies are single points at those structures, on a 5×5×5 mesh (interpolated from a coarser one) with that cutoff at 570 eV and a search for lower electronic and magnetic states, and are extrapolated from a smearing of 0.1 eV to none. PBEsol, RPBE and optB86b-vdW gave single points on the coarse mesh, with spin only where r²SCAN has moments and with those structures stretched to each one's own lattice, and take r²SCAN's correction for the mesh.", "search": "As the barrier was high, each potential led a search of its own. In the one that is kept, the potential found 7 forms and tried 50 paths between them. Over both, r²SCAN made 25 relaxations, screened the saddles that could matter by single points, and made 21 climbing-image elastic bands, from bent starts. No saddle's vibrations were calculated. The search lets the guest push out a host atom that stays near, but adds no other defect to the ideal crystal. This is diffusion through the perfect lattice, while in a real film grain boundaries are often much faster.", "definitions": "The migration barrier is the highest saddle of the lowest path found on which the guest can travel without end, over the defect's lowest form. The highest saddle over the guest's own element is the solution energy plus the barrier. The guest comes from face-centred cubic Ir. A relaxation volume is by how much the defect would swell the crystal at a fixed shape (which the bulk modulus also assumes), and directions are on the conventional cell's three axes.", "known_errors": "Interstitials' barriers in compounds haven't been checked against measurements. In tests, a final mesh 1.6 times as dense moved 9 barriers by 0.01 eV on average (0.4% of their size, and 0.03 eV at most), and 21 vacancies' formation energies by 0.03 eV on average (1.4% of their size, and 0.13 eV at most). Cells of twice the size moved 14 barriers by 0.09 eV on average (3.0% of their size, and 0.39 eV at most), and 12 vacancies' formation energies by 0.07 eV on average (2.3% of their size, and 0.29 eV at most). VASP in our DFT code's place moved 7 barriers by 0.01 eV on average (0.3% of their size, and 0.02 eV at most), and 4 vacancies' formation energies by 0.01 eV on average (0.3% of their size, and 0.02 eV at most). The search can miss a lower path or form. Of 53 routes that a test searched again, twice as hard and with other potentials, 4 ended with a saddle or a resting form over 0.1 eV lower, and 2 with one that much higher, by up to 23% of the barrier. ", "host": {"name": "WSi₂", "structure": "tetragonal MoSi₂ type", "space_group": "I4/mmm (139)", "r²SCAN lattice constants, Å": [3.212, 3.212, 7.804], "r²SCAN bulk modulus, GPa": 234, "supercell": "192 sites, at least 15.03 Å from their images", "formation energy, eV per atom": {"r²SCAN": -0.31, "PBEsol": -0.45, "RPBE": -0.3, "optB86b-vdW": -0.31}, "r²SCAN mean Bader charges, e": {"W": 0.1, "Si": -0.05}, "r²SCAN chemical potentials, in eV from the pure elements'": {"W-rich": {"W": 0.0, "Si": -0.47}, "Si-rich": {"W": -0.93, "Si": 0.0}}}, "values": {"migration barrier, eV": {"r²SCAN": 3.64, "PBEsol": 3.54, "RPBE": 3.43, "optB86b-vdW": 3.43}, "solution energy, eV": {"r²SCAN": 4.49, "PBEsol": 4.51, "RPBE": 4.06, "optB86b-vdW": 4.13}, "highest saddle over the guest's own element, eV": {"r²SCAN": 8.13, "PBEsol": 8.05, "RPBE": 7.49, "optB86b-vdW": 7.57}, "directions": "That barrier is for travel within the (0 0 1) plane or any equivalent.", "migration barrier in all three dimensions (an upper bound), eV": {"r²SCAN": 4.11, "PBEsol": 3.91, "RPBE": 3.78, "optB86b-vdW": 3.83}, "agreement": "r²SCAN, PBEsol, RPBE and optB86b-vdW put the migration barrier from 3.43 to 3.64 eV, a spread of 6% of r²SCAN's value."}, "rates": {"about": "Each is log₁₀ of a rate in s⁻¹, as ν exp(−E/kT) with that functional's energy. ν is 4.7 THz, the frequency in a sine-shaped well of the limiting hop's r²SCAN height, length and mass. That leaves out the entropy and the number of equivalent hops, which can add two or more decades, and an error of 0.1 eV is 0.75 decades at 400 °C.", "one interstitial's passages over the highest saddle": {"100 °C": {"r²SCAN": -36.5, "PBEsol": -35.1, "RPBE": -33.7, "optB86b-vdW": -33.7}, "400 °C": {"r²SCAN": -14.6, "PBEsol": -13.8, "RPBE": -13.0, "optB86b-vdW": -13.0}, "800 °C": {"r²SCAN": -4.4, "PBEsol": -3.9, "RPBE": -3.5, "optB86b-vdW": -3.4}}}, "the lowest form, in r²SCAN": {"form": "The guest lies off the sites, 1.74 Å from the nearest.", "guest's nearest atoms' distances, Å": {"Si": [2.17, 2.17, 2.17, 2.17], "W": [2.67, 2.67, 2.67, 2.68]}, "guest's Bader charge, e": -3.28, "guest's Bader volume, Å³": 21.3, "guest's moment, μB": 0.0, "relaxation volume, Å³": 28.0, "atoms around the guest (x y z from it, Å)": "Si -2.06 0.00 0.69; Si 2.06 0.00 0.69; Si 0.00 2.06 -0.68; Si 0.00 -2.06 -0.68; W 1.72 0.00 -2.05; W -1.72 0.00 -2.05; W 0.00 -1.72 2.05; W 0.00 1.72 2.05"}, "the highest saddle, in r²SCAN": {"on a hop in which": "an atom of Si moves 2.25 Å, the guest moves 1.72 Å and an atom of Si moves 1.68 Å", "guest's nearest atoms' distances, Å": {"Si": [2.27, 2.27, 2.3, 2.49, 2.87, 2.87], "W": [2.61, 2.69, 2.69]}, "guest's moment, μB": 0.0, "relaxation volume, Å³": 30.0, "atoms around the guest (x y z from it, Å)": "Si 1.80 0.91 1.04; Si -1.80 0.91 1.04; Si 0.00 -0.88 -2.12; Si 0.00 2.47 -0.34; W 0.00 -0.78 2.49; W 1.83 0.93 -1.75; W -1.83 0.93 -1.75; Si 1.54 -2.21 0.98; Si -1.54 -2.21 0.98; Si 3.24 -0.72 -0.32; Si -3.24 -0.72 -0.32; W -1.73 -2.41 -1.61; W 1.73 -2.41 -1.61; W 0.00 2.51 2.31"}, "path": {"about": "Energies here are r²SCAN's with the quicker settings, over form A, which is the lowest with the final ones. These hops can be repeated without end, and each round advances the guest by 3.21 Å along [1 0 0] on average.", "forms": {"A": {"energy, eV": 0.0, "form": "The guest lies off the sites, 1.74 Å from the nearest."}, "B": {"energy, eV": 2.89, "form": "The guest is on a site of Si, 0.1 Å from its centre. An atom of Si (3.7 Å from the guest) lies off the sites, 2.19 Å from an atom of Si."}}, "hops": [{"from": "A", "to": "B", "in which": "an atom of Si moves 2.25 Å, the guest moves 1.72 Å and an atom of Si moves 1.68 Å", "top, eV": 3.62}, {"from": "B", "to": "B", "in which": "an atom of Si moves 1.52 Å and an atom of Si moves 1.52 Å", "top, eV": 3.33}, {"from": "B", "to": "A", "in which": "an atom of Si moves 2.25 Å, the guest moves 1.72 Å and an atom of Si moves 1.68 Å", "top, eV": 3.62}]}, "run_times": ["r²SCAN relaxation of the perfect supercell, in our DFT code (192 atoms): 130 s on 16 vCPUs (AMD EPYC).", "r²SCAN single points at the full cutoff, on the fine mesh with a search for lower electronic states, and on the coarse mesh, in our DFT code, 4 runs (192 to 193 atoms): 959 to 2,936 s each on 32 vCPUs (AMD EPYC, Intel Xeon).", "single points in PBEsol, RPBE, optB86b-vdW, in our DFT code, 2 runs (192 to 193 atoms): 561 to 2,567 s each on 8 vCPUs (AMD EPYC, AMD EPYC 9755).", "relaxations of a reference crystal or molecule in each functional, in our DFT code, 8 runs (1 to 8 atoms): 8 to 91 s each on 8 vCPUs (AMD EPYC).", "a search for forms and paths with the learned potential PET-OMat-S 1.0, which only proposes structures (193 atoms): 561 s on 8 vCPUs (Intel Xeon).", "a stretch of the search for the lowest path, which is many r²SCAN relaxations and elastic bands, in our DFT code, 11 runs (193 atoms): 3 to 3,647 s each on 16 vCPUs (AMD EPYC, Intel Xeon).", "a search for forms and paths with the learned potential PET-MAD-S 1.6, which only proposes structures (193 atoms): 1,555 s on 8 vCPUs (Intel Xeon).", "r²SCAN single points at the full cutoff, on the fine mesh with a search for lower electronic states, and on the coarse mesh, in our DFT code, 2 runs (193 atoms): 63 to 68 s each on one H100."]}